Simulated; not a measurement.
{"formula": "BaYGe4N7", "space_group": "P6_3mc", "property": "dielectric response", "method": {"name": "r²SCAN perturbation theory, at 0 K", "program": "dft", "known_error": "In our tests against measurements, in r²SCAN, electronic permittivities of main-group and closed-shell compounds were typically 4% too high (65 crystals), and static ones under 20 were 4% off (85, mostly measured at room temperature)."}, "notes": ["The indices and the reflectance, at normal incidence, hold well below the gap and above the vibrations, and the polarisability is by Clausius and Mossotti's relation. A single permittivity is a mean over directions, and the single index and the reflectance follow from the mean electronic permittivity. The principal indices are listed lowest first, and the birefringence is their spread.", "Tensors have x along a and y in the plane of a and b, and a Born tensor is that of the atom at its site's listed position, with a row for each direction of the field. An element's sites are numbered in the structure's order.", "The listed frequencies are harmonic, at Γ and transverse, with each degenerate set given once. Stability away from Γ wasn't calculated.", "The static permittivity is for a cell that keeps its shape, so it leaves out any part from a piezoelectric strain.", "The remaining notes are on the crystal's structure and ground state.", "The gap in r²SCAN is typically 20 to 30% too narrow, by our tests."], "values": {"static_permittivity": 15.4, "electronic_permittivity": 5.52, "ionic_permittivity": 9.87, "refractive_index": 2.35, "principal_refractive_indices": [2.346, 2.346, 2.355], "birefringence": 0.009, "reflectance_below_the_gap": 0.162, "electronic_polarisability_Å3_per_formula_unit": 25.2, "static_permittivity_tensor": [[15.7, 0, 0], [0, 15.7, 0], [0, 0, 14.7]], "electronic_permittivity_tensor": [[5.5, 0, 0], [0, 5.5, 0], [0, 0, 5.55]], "born_charges_e": [{"site": "Ba", "mean": 2.67, "tensor": [[2.68, 0, 0], [0, 2.68, 0], [0, 0, 2.66]]}, {"site": "Y", "mean": 4.22, "tensor": [[4.11, 0, 0], [0, 4.11, 0], [0, 0, 4.43]]}, {"site": "Ge1", "mean": 3.29, "tensor": [[3.1, 0, 0], [0, 3.1, 0], [0, 0, 3.67]]}, {"site": "Ge2", "mean": 3.15, "tensor": [[3.39, -0.21, 0.44], [-0.21, 3.15, -0.26], [0.11, -0.06, 2.91]]}, {"site": "N1", "mean": -2.87, "tensor": [[-2.74, 0, 0], [0, -2.74, 0], [0, 0, -3.13]]}, {"site": "N2", "mean": -2.8, "tensor": [[-2.92, 0.46, -0.26], [0.46, -2.38, 0.15], [0.06, -0.03, -3.1]]}, {"site": "N3", "mean": -2.78, "tensor": [[-2.89, -0.2, -0.34], [-0.2, -3.11, 0.2], [-0.35, 0.2, -2.35]]}], "infrared_active_frequencies_cm-1": [97, 101, 159, 186, 195, 201, 272, 291, 305, 337, 362, 394, 505, 580, 629, 644, 683, 729, 744, 782, 833], "permittivity_that_each_adds": [2.16, 1.0, 0.08, 0.27, 0.37, 0.24, 0.92, 0.84, 0.83, 0.0, 0.41, 0.17, 0.65, 0.6, 0.15, 0.58, 0.17, 0.0, 0.36, 0.02, 0.06], "other_optical_frequencies_cm-1": [51, 81, 92, 96, 104, 135, 162, 181, 202, 204, 205, 219, 258, 263, 316, 363, 371, 424, 496, 615, 621, 650, 687, 689, 715, 725, 763, 789, 857], "highest_polar_longitudinal_frequency_cm-1": 861}, "structure": {"cell": {"a": 6.288, "c": 10.272}, "sites": [["Ba", "2b", "1/3", "2/3", 0], ["Y", "2b", "1/3", "2/3", 0.3724], ["Ge", "2a", 0, 0, 0.448], ["Ge", "6c", 0.1734, 0.8266, 0.6828], ["N", "2a", 0, 0, 0.2563], ["N", "6c", 0.1581, 0.8419, 0.5053], ["N", "6c", 0.4933, 0.5067, 0.7398]], "relaxed_in": "r²SCAN", "starting_structure": "a guess, made by putting other elements into another crystal's structure, and relaxing or resizing it with learned potentials"}, "ground_state": {"method": "r²SCAN", "program": "dft", "energy_above_hull_meV_per_atom": 0, "magnetic_order": "none"}, "notes_on_the_results": {"notes": ["Of the 9.87 that the ions add to the mean permittivity, 2.16 comes from the vibration at 97 cm⁻¹ (kinetic energy 76% Ba and 16% Ge), 1.00 from that at 101 cm⁻¹ (76% Ba and 16% Ge) and 0.92 from that at 272 cm⁻¹ (61% Ge and 32% N). The polar vibrations' mean frequency, weighted by what each adds and taken over inverse squares, is 158 cm⁻¹.", "The lowest optical vibration's kinetic energy is 66% N and 34% Ge, and the highest one's 93% N."]}, "run_times": {"this_property": ["r²SCAN DFPT Γ-point phonons, permittivity and Born charges with their ground state (26 atoms, 75 k-points, further k-points of its own for the field's response): 3.2 min on 16 vCPUs (Intel Xeon)."]}}